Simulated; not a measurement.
{"material": "Pm-3m NbO(100) on Imma Zn₂SnO₄(001) [spinel (100)]", "family": "metals on semiconductors and insulators", "design": {"substrate": "Zn2SnO4", "film": "NbO", "fit": 1}, "method": "One abrupt interface between two stoichiometric slabs in vacuum, at 0 K, with the film strained to the substrate. Indices are on the axes of each space group's standard setting. Each crystal was relaxed beforehand in r²SCAN+rVV10 in VASP. The learned potential PET-MAD ranked its faces and endings, and with D3 chose the arrangement, and but for magnetic metals and some other magnets set the film's thinning and inner displacements and each slab's far face, which DFT holds as they are. r²SCAN+rVV10 in our DFT code (PAW, 480 eV, dipole correction) relaxed up to 6 Å on each side of the interface, and the same atoms of each slab alone, for up to three pairs of endings. The values are those of the pair with the highest work of separation less the cost of its two cuts, which is the potential's less what the bare slabs gain in DFT. Band edges are those of the unstrained bulk crystals in HSE06, plus any spin–orbit shift from r²SCAN in VASP, lined up by the atoms' potentials in each slab's middle, and followed to the interface along any field there.", "check_against_measurements": {"summary": "The barriers were compared with published measurements on 249 pairs, whatever face was measured and with a pair's two barriers related by its measured gap, and were 0.45 eV off for electrons and 0.53 for holes (root mean square), with the largest misses on wide gaps. Their differences between two substrates under one metal beat predicting none, though for electrons only narrowly without the gaps of over 5 eV, but those between two metals on one substrate didn't: they were 0.44 eV off against 0.38, though 70% of those measured at 0.2 eV or more had the right sign. The works were compared with those of 62 pairs, mostly from liquid drops on ceramics or glass and then raised by 28% (the median by which the solid metals' calculated surface energies exceed their liquids' measured surface tensions), and were 0.76 J/m² too high on average, most of all on nitrides, SiC and diamond, and their differences were worse than predicting none (1.04 against 0.54 J/m²). The dipole is unchecked. Where two metals' barriers were calculated to differ by 0.65 eV or more, the measured difference was typically a third of that, so a ranking of metals is the calculation's, and may not hold in real contacts. The 25 electron barriers that were calculated at 0.6 eV or less, with 1.5 eV or more for holes, were 0.5 eV too low on average. About a fifth of the library was added after this comparison: most of its magnets, ordered alloys and semimetals, every crystal of over 24 atoms, and those with Pr, Nd or a noble gas. Eleven electron barriers with those metals, seven of them Cr's, were then 0.77 eV off, or 0.43 without Cr on BN, which was 2.2 eV too low. Three more were stopped unfinished.", "properties": {"electron barrier": {"bar": "missed, with an error in a change of substrate of 0.63 eV, against a bar of 0.40 and 1.31 for predicting no change", "least_change_taken_as_resolved": "0.65 eV"}, "hole barrier": {"bar": "missed, with an error in a change of substrate of 0.80 eV, against a bar of 0.40 and 1.71 for predicting no change", "least_change_taken_as_resolved": "0.8 eV"}}, "failed": {"a barrier's change between two metals on one substrate": "an error of 0.44 eV, against a bar of 0.40 and 0.38 for predicting no change", "work of separation": "an error in a change of 1.04 J/m², against a bar of 0.45 and 0.54 for predicting no change"}}, "warnings": ["Zn₂SnO₄ is a small ordered cell, which stands for a crystal whose mixed atoms are usually disordered. Its gap and band edges may differ from a random one's by a few tenths of an eV.", "Nothing tests how far the two crystals would react in time, or whether this interface could be grown. Other faces, endings or oxygen contents can give very different values."], "caution": "Some of these results are doubtful; see the notes after them.", "substrate": {"formula": "Zn2SnO4", "space_group": "Imma", "lattice_lengths_A": [5.984, 6.236, 8.66], "face": "(001)", "cells_in_the_ending": 1, "outer_planes_before_relaxing": "Zn, Zn₂O₄ at 0.9 Å, Zn at 1.9 Å", "on_the_relaxed_bare_face": "each element's outermost atom lies at a depth of 0.0 Å for Zn, 0.0 Å for O and 2.5 Å for Sn", "hse06_gap_eV": 2.82, "r2scan_rvv10_gap_without_spin_orbit_coupling_eV": 1.53, "spin_orbit_coupling_included": true, "bare_ionisation_energy_eV": 6.92, "bare_electron_affinity_eV": 4.1}, "film": {"formula": "NbO", "space_group": "Pm-3m", "lattice_lengths_A": [4.208, 4.208, 4.208], "face": "(100)", "cells_in_the_ending": 1, "outer_planes_before_relaxing": "Nb₂O, NbO₂ at 2.1 Å", "on_the_relaxed_bare_face": "each element's outermost atom lies at a depth of 0.0 Å for O and 0.3 Å for Nb", "note": "The lattice lengths are the unstrained crystal's, and the bare levels the strained film's.", "bare_work_function_eV": 3.45}, "fit": "2 cells of NbO(100) on 1 of Zn₂SnO₄(001), with [01-1] along [100], in 37.3 Å² and 120 atoms; the film is strained by +4.8% and +0.5% in the plane and −1.0% along its normal", "values": {"electron_barrier_eV": -0.58, "hole_barrier_eV": 3.39, "work_of_separation_J_per_m2": 3.34, "shortest_distance_across_A": 2.09, "interface_dipole_eV": -0.08}, "standard_errors": {"work_of_separation_J_per_m2": 0.07, "electron_barrier_eV": 0.58, "hole_barrier_eV": 0.58, "interface_dipole_eV": 0.58, "shortest_distance_across_A": 0.03}, "definitions": {"electron_barrier_eV": "The substrate's conduction edge less the Fermi level.", "hole_barrier_eV": "The Fermi level less the substrate's valence edge.", "work_of_separation_J_per_m2": "The energy to part the interface into two relaxed slabs, with the film still strained.", "shortest_distance_across_A": "The shortest distance between an atom of the substrate and one of the film.", "interface_dipole_eV": "How far joining raises the film's levels against the substrate's, from where a common vacuum level puts them.", "standard_errors": "Rough allowances for tied endings, a field in a slab, charge in r²SCAN's bands or a semimetal's gap on the k-mesh. They aren't statistical, and leave out the method's own error."}, "search": ["the learned potential PET-MAD, with D3's dispersion, relaxed 32 placings of 4 pairs of endings, and has a work of separation of 3.50 J/m² for this one", "Zn₂SnO₄ ends, before relaxing and in one cell of its face, in Zn, Zn₂O₄ at 0.9 Å, Zn at 1.9 Å", "NbO ends, before relaxing and in one cell of its face, in Nb₂O, NbO₂ at 2.1 Å", "Zn₂SnO₄'s indices are on its ordered cell's axes, and its (001) is the (100) face of its parent spinel"], "other_endings": ["in the same DFT with Zn₂SnO₄ ending in Sn₂O₄, Zn at 1.2 Å, Zn₂O₄ at 2.2 Å, which ranks 0.13 J/m² behind: electron barrier −0.51 eV, hole barrier 3.32 eV, dipole +0.00 eV and work of separation 3.21 J/m², with a bare ionisation energy of 6.77 eV for Zn₂SnO₄ and Nb–O nearest across (its joined cell's furthest atom, of Sn, moved 0.27 Å; less sure, for charge in r²SCAN's own bands and a negative barrier)", "another pair of endings ties with the first, in this ranking or in the potential's alone, so its values could have come first"], "bonding": "shortest distance across 2.09 Å (Nb–O, the film's atom first); contacts within 1.17 times their covalent radii and 0.7 Å of both atoms' shortest: Nb–O 10.7 per nm² at 2.09–2.30 Å, Nb–Zn 10.7 per nm² at 2.65–2.81 Å", "structure": {"cell_A": [[5.984, 0.0, 0.0], [0.0, 6.236, 0.0], [0.0, 0.0, 50.4]], "symbols": "O O Sn Sn O O Zn O O Zn Zn O O Zn O O Sn Sn O O Zn O O Zn Zn O O Zn O O Sn Sn O O Zn O O Zn Zn O O Zn O O Sn Sn O O Zn O O Zn Zn O O Zn O O Sn Sn O O Zn O O Zn Zn O O Zn O O Sn Sn O O Zn O O Zn Zn O O Zn Nb O O Nb Nb O Nb O O Nb Nb O Nb O O Nb Nb O Nb O O Nb Nb O Nb O O Nb Nb O Nb O O Nb Nb O", "substrate_atoms": 84, "positions_from_the_learned_potential_A": [[4.64, 4.68, 6.94], [1.34, 4.68, 6.94], [5.98, 6.23, 7.15], [5.98, 3.12, 7.15], [1.32, 1.56, 7.01], [4.66, 1.56, 7.01], [2.99, 4.67, 8.12], [5.98, 0.1, 9.16], [5.98, 3.01, 9.16], [1.52, 1.56, 9.15], [4.45, 1.56, 9.15], [2.99, 3.03, 9.28], [2.99, 0.08, 9.27], [5.98, 4.68, 10.19], [1.6, 1.56, 11.32], [4.38, 1.56, 11.32], [2.99, 3.12, 11.33], [2.99, 6.24, 11.33], [4.38, 4.68, 11.37], [1.6, 4.68, 11.37], [0.0, 1.56, 12.55], [2.99, 3.22, 13.37], [2.99, 6.13, 13.37], [4.49, 4.68, 13.49], [1.5, 4.68, 13.49], [0.0, 6.13, 13.62], [0.0, 3.22, 13.62], [2.99, 1.56, 14.44], [4.59, 4.68, 15.65], [1.4, 4.68, 15.65], [0.0, 0.0, 15.66], [0.0, 3.12, 15.66], [1.4, 1.56, 15.66], [4.59, 1.56, 15.66], [2.99, 4.68, 16.88], [0.0, 0.11, 17.69], [0.0, 3.01, 17.69], [1.5, 1.56, 17.82], [4.49, 1.56, 17.82], [2.99, 3.01, 17.95], [2.99, 0.11, 17.95], [0.0, 4.68, 18.76], [1.59, 1.56, 19.98], [4.39, 1.56, 19.98], [2.99, 3.12, 19.99], [2.99, 0.0, 19.99], [4.39, 4.68, 19.99], [1.59, 4.68, 19.99], [0.0, 1.56, 21.21], [2.99, 3.22, 22.02], [2.99, 6.13, 22.02], [4.49, 4.68, 22.15], [1.5, 4.68, 22.15], [0.0, 6.13, 22.28], [0.0, 3.22, 22.28], [2.99, 1.56, 23.09], [4.59, 4.68, 24.31], [1.4, 4.68, 24.31], [0.0, 0.0, 24.32], [0.0, 3.12, 24.32], [1.4, 1.56, 24.32], [4.59, 1.56, 24.32], [2.99, 4.68, 25.54], [0.01, 0.13, 26.39], [0.01, 2.99, 26.39], [1.52, 1.56, 26.41], [4.48, 1.56, 26.42], [2.98, 3.01, 26.63], [2.98, 0.11, 26.63], [0.02, 4.68, 27.38], [1.68, 1.56, 28.94], [4.38, 1.56, 28.61], [3.04, 3.14, 28.65], [3.04, 6.22, 28.64], [4.44, 4.68, 28.71], [1.63, 4.68, 28.65], [5.82, 1.56, 29.85], [3.06, 3.28, 30.75], [3.06, 6.09, 30.75], [4.61, 4.68, 30.93], [1.45, 4.68, 30.7], [0.06, 6.15, 30.92], [0.05, 3.22, 30.92], [1.94, 1.56, 31.19], [4.68, 4.69, 43.33], [3.18, 0.0, 43.46], [0.18, 0.0, 43.46], [0.18, 0.0, 41.46], [3.18, 6.23, 41.45], [4.67, 1.56, 41.32], [4.67, 4.68, 39.22], [3.18, 0.0, 39.29], [0.18, 0.0, 39.29], [0.1, 6.15, 37.2], [3.26, 6.14, 37.2], [4.67, 1.56, 37.17], [4.68, 4.68, 35.18], [3.17, 6.23, 35.1], [0.18, 0.01, 35.1], [0.24, 0.13, 33.0], [3.09, 0.08, 33.04], [4.65, 1.56, 32.9], [1.69, 1.57, 43.33], [0.18, 3.12, 43.46], [3.17, 3.12, 43.46], [3.17, 3.12, 41.46], [0.19, 3.11, 41.45], [1.68, 4.68, 41.32], [1.68, 1.56, 39.22], [0.18, 3.12, 39.29], [3.18, 3.12, 39.29], [3.26, 3.21, 37.2], [0.1, 3.21, 37.2], [1.68, 4.68, 37.19], [1.67, 1.56, 34.96], [0.19, 3.12, 35.1], [3.17, 3.12, 35.1], [3.08, 3.04, 33.03], [0.24, 2.99, 33.0], [1.66, 4.68, 32.92]], "relaxed_positions_A": [[4.64, 4.68, 6.94], [1.34, 4.68, 6.94], [5.98, 6.23, 7.15], [5.98, 3.12, 7.15], [1.32, 1.56, 7.01], [4.66, 1.56, 7.01], [2.99, 4.67, 8.12], [5.98, 0.1, 9.16], [5.98, 3.01, 9.16], [1.52, 1.56, 9.15], [4.45, 1.56, 9.15], [2.99, 3.03, 9.28], [2.99, 0.08, 9.27], [5.98, 4.68, 10.19], [1.6, 1.56, 11.32], [4.38, 1.56, 11.32], [2.99, 3.12, 11.33], [2.99, 6.24, 11.33], [4.38, 4.68, 11.37], [1.6, 4.68, 11.37], [0.0, 1.56, 12.55], [2.99, 3.22, 13.37], [2.99, 6.13, 13.37], [4.49, 4.68, 13.49], [1.5, 4.68, 13.49], [0.0, 6.13, 13.62], [0.0, 3.22, 13.62], [2.99, 1.56, 14.44], [4.59, 4.68, 15.65], [1.4, 4.68, 15.65], [0.0, 0.0, 15.66], [0.0, 3.12, 15.66], [1.4, 1.56, 15.66], [4.59, 1.56, 15.66], [2.99, 4.68, 16.88], [0.0, 0.11, 17.69], [0.0, 3.01, 17.69], [1.5, 1.56, 17.82], [4.49, 1.56, 17.82], [2.99, 3.01, 17.95], [2.99, 0.11, 17.95], [0.0, 4.68, 18.76], [1.59, 1.56, 19.98], [4.39, 1.56, 19.98], [2.99, 3.12, 19.99], [2.99, 0.0, 19.99], [4.39, 4.68, 19.99], [1.59, 4.68, 19.99], [0.0, 1.56, 21.21], [2.99, 3.22, 22.02], [2.99, 6.13, 22.02], [4.49, 4.68, 22.15], [1.5, 4.68, 22.15], [0.0, 6.13, 22.28], [0.0, 3.22, 22.28], [2.99, 1.56, 23.09], [4.59, 4.68, 24.31], [1.4, 4.68, 24.31], [0.0, 0.0, 24.32], [0.0, 3.12, 24.32], [1.4, 1.56, 24.32], [4.59, 1.56, 24.32], [2.99, 4.68, 25.54], [-0.01, 0.12, 26.37], [-0.01, 3.0, 26.37], [1.5, 1.56, 26.47], [4.46, 1.56, 26.42], [2.99, 3.02, 26.63], [2.99, 0.1, 26.63], [-0.03, 4.68, 27.4], [1.64, 1.56, 28.71], [4.35, 1.56, 28.61], [3.02, 3.14, 28.66], [3.02, 6.22, 28.66], [4.42, 4.68, 28.76], [1.6, 4.68, 28.63], [5.88, 1.56, 29.71], [2.92, 3.22, 30.74], [2.92, 6.14, 30.74], [4.53, 4.68, 31.12], [1.32, 4.68, 30.62], [0.04, 6.2, 30.9], [0.04, 3.15, 30.9], [1.82, 1.56, 31.37], [4.6, 4.68, 43.3], [3.1, 0.0, 43.43], [0.1, 0.0, 43.43], [0.1, 0.0, 41.43], [3.1, 6.23, 41.42], [4.59, 1.56, 41.29], [4.6, 4.68, 39.19], [3.1, 0.0, 39.26], [0.11, 0.0, 39.26], [0.11, 6.23, 37.19], [3.1, 6.24, 37.19], [4.6, 1.56, 37.13], [4.6, 4.68, 35.03], [3.09, 6.24, 35.09], [0.1, -0.01, 35.1], [0.05, 0.06, 32.99], [3.12, -0.05, 33.03], [4.53, 1.56, 32.91], [1.61, 1.57, 43.3], [0.11, 3.12, 43.43], [3.1, 3.12, 43.43], [3.09, 3.12, 41.43], [0.11, 3.11, 41.42], [1.6, 4.67, 41.29], [1.6, 1.56, 39.19], [0.1, 3.12, 39.26], [3.1, 3.12, 39.26], [3.1, 3.11, 37.19], [0.11, 3.12, 37.19], [1.6, 4.68, 37.14], [1.58, 1.56, 35.03], [0.1, 3.12, 35.1], [3.09, 3.11, 35.09], [3.12, 3.17, 33.03], [0.05, 3.05, 32.99], [1.55, 4.68, 32.9]], "largest_force_eV_per_A": 0.072}, "notes_on_the_results": {"known_limit": "Against measurements of liquid metals on crystals with a gap, this method's works of separation did worse than predicting no change. They are those of ideal, clean faces, and can be many times the measured ones, above all on diamond, SiC and nitrides. Our DFT code often warns that a k-mesh, which is shifted off Γ, lacks the crystal's symmetry. For 107 bulk crystals with that warning, the HSE06 gaps were within 0.1 eV of VASP's. Its effect on the slabs is untested. ", "warnings": ["The Fermi level has reached r²SCAN's own conduction band, whose carriers hold it back, so the barriers are less sure. The edges are read just behind the relaxed atoms.", "A negative barrier's size isn't reliable, since the edges were corrected after the charge had settled, and the k-mesh misses the band's extremum. It means that there is little or no barrier, and that the other is about the gap.", "The joined cell has rearranged, moving an atom of Zn in Zn₂SnO₄ by 1.2 Å, and another search could end elsewhere."]}, "run_times": ["structure search with the learned potential PET-MAD and D3 (120 atoms): 356 s on 16 vCPUs (AMD EPYC).", "r²SCAN+rVV10 potentials and edges of a bulk crystal in our DFT code (14 atoms): 10 s on 16 vCPUs (AMD EPYC).", "HSE06 band edges of a bulk crystal in our DFT code (14 atoms): 15 s on 16 vCPUs (AMD EPYC).", "r²SCAN+rVV10 relaxation of a slab in our DFT code, 5 runs (36 to 120 atoms): 125 to 1,242 s each on 16 vCPUs (AMD EPYC).", "r²SCAN+rVV10 single point of a slab in our DFT code, 5 runs (36 to 120 atoms): 27 to 290 s each on 16 vCPUs (AMD EPYC, Intel Xeon)."]}